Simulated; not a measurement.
{"formula": "Sr3Ga10GeO20", "space_group": "C2/m", "property": "lattice thermal conductivity", "of": {"temperature_K": 300}, "method": {"name": "harmonic phonons by finite displacements in r²SCAN", "program": "Our DFT code for the forces and phonopy 4.13 for the interpolation, with our own scripts for the force constants and sums", "known_error": "In our tests of r²SCAN, 11 of 136 crystals with a measured structure had an imaginary mode, and in 7 crystals whose lowest mode was at 20i to 73i cm⁻¹, VASP's lay within 9 cm⁻¹ of it."}, "notes": ["Wavevectors q are in the reciprocal axes of the conventional cell.", "The remaining notes are on the crystal's structure and ground state.", "The gap in r²SCAN is typically 20 to 30% too narrow, by our tests."], "structure": {"cell": {"a": 15.546, "b": 11.638, "c": 5.071, "beta": 108.46}, "sites": [["Sr", "2a", 0, 0, 0], ["Sr", "4i", 0.2774, 0, 0.288], ["Ga", "4h", 0, 0.3678, 0.5], ["Ga", "8j", 0.1385, 0.2853, 0.1671], ["Ga", "8j", 0.1427, 0.1357, 0.6555], ["Ge", "2b", 0, 0.5, 0], ["O", "4i", 0.0933, 0, 0.4988], ["O", "4i", 0.4343, 0, 0.6203], ["O", "8j", 0.0723, 0.3854, 0.896], ["O", "8j", 0.0814, 0.2545, 0.431], ["O", "8j", 0.1412, 0.1411, 0.0166], ["O", "8j", 0.2405, 0.3648, 0.3469]], "relaxed_in": "r²SCAN", "starting_structure": "a guess, made by putting other elements into another crystal's structure, and relaxing or resizing it with learned potentials"}, "values": {"conductivity_W_per_m_K": null}, "ground_state": {"method": "r²SCAN", "program": "our DFT code", "energy_above_hull_meV_per_atom": 7, "magnetic_order": "none"}, "notes_on_the_results": {"notes": ["No conductivity was calculated, since the Boltzmann equation needs every phonon to be real.", "There are imaginary modes at 3 of the 6 wavevectors that were calculated. The lowest calculated mode is 40i cm⁻¹ at q = (1, 0, 1/2). It has 57% of its kinetic energy on Sr, 31% on O and 12% on Ga. So the crystal would distort at 0 K, unless zero-point motion prevents it. Heat can make such a structure stable, which harmonic phonons can't show."]}, "run_times": {"this_property": ["Our DFT code, r²SCAN single point, 251 runs: from 15 s (34 atoms, 64 k-points) to 4.9 min (68 atoms, 32 k-points) on 16 vCPUs, summing to 5.6 h.", "Our DFT code, r²SCAN DFPT permittivity and Born charges with their ground state (34 atoms, 24 k-points, further k-points of its own for the field's response): 97 s on 16 vCPUs (Intel Xeon).", "phonopy, phonon spectrum and thermal properties from given force constants (34 atoms): 16 s on 4 vCPUs (AMD EPYC).", "phonopy, phonon density of states from given force constants (34 atoms): 6 s on 4 vCPUs (AMD EPYC).", "Together these used 89 vCPU-hours."]}}